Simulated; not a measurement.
{"formula": "KBiTe2O8", "space_group": "C2/c", "property": "band gap", "method": {"name": "HSE06, without phonons or spin–orbit coupling, but for the values that name the coupling", "program": "dft", "known_error": "In our tests on 150 semiconductors to which it gave 1 to 4 eV, HSE06 missed the measured gap by 0.3 eV on average, and was up to about 1 eV too narrow in ionic ones."}, "notes": ["HSE06's band edges were sought on its k-mesh, at points where the ground state's bands lie at or near their edges, and where its own levels pointed to a narrower gap. So a place that symmetry doesn't fix is usually taken from those bands, and is only rough.", "The change that spin–orbit coupling makes to the gap is from HSE06 made self-consistent with it.", "In our tests on 16 gaps under 4 eV, HSE06 with the coupling was 0.2 eV narrower than measured on average, and it can be 1 eV narrower in an ionic crystal.", "Coordinates of k are in the reciprocal axes of the conventional cell."], "structure": {"cell": {"a": 10.723, "b": 11.182, "c": 7.317, "beta": 130.04}, "sites": [["K", "4e", 0, 0.2131, 0.25], ["Bi", "4e", 0, 0.8008, 0.25], ["Te", "8f", 0.19, 0.4903, 0.695], ["O", "8f", 0.0194, 0.3943, 0.9731], ["O", "8f", 0.129, 0.087, 0.6756], ["O", "8f", 0.1871, 0.4363, 0.4372], ["O", "8f", 0.2117, 0.1526, 0.1422]], "relaxed_in": "r²SCAN", "starting_structure": "a guess, made by putting other elements into another crystal's structure, and relaxing or resizing it with learned potentials"}, "values": {"band_gap_eV": 3.27, "gap_type": "indirect", "valence_top_at": "Γ", "conduction_bottom_at": "near k = (0.11, 1, 0.1)", "least_direct_gap_eV": 3.61, "least_direct_gap_at": "near k = (0.86, 0, −0.12)", "band_gap_with_spin_orbit_eV": 3.12, "least_direct_gap_with_spin_orbit_eV": 3.47}, "ground_state": {"method": "r²SCAN", "program": "dft", "energy_above_hull_meV_per_atom": 0, "band_gap_eV": 2.47, "band_gap_with_spin_orbit_eV": 2.34, "magnetic_order": "none"}, "run_times": {"this_property": ["HSE06 single point with band energies, 2 runs (24 atoms): 30 s (16 k-points, bands at 3 k-points) and 47 s (32 k-points, bands at 4 k-points) on 16 vCPUs (Intel Xeon).", "HSE06+SOC single point with band energies (24 atoms, 16 k-points, bands at 3 k-points): 2.6 min on 32 vCPUs (Intel Xeon).", "Together these used 1.8 vCPU-hours."]}}